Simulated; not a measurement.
{"reaction": "Si(CH3)4 + CH3 → Si(CH2)(CH3)3 + CH4", "what": "Abstraction in the gas: CH3 takes H from C.", "about": "One reaction of two uncharged molecules in the gas. The first is a precursor for atomic layer or chemical vapour deposition, a fragment of one or the product of its earlier exchanges, and the other a co-reactant, etchant, by-product or radical that it may meet. Such reactions run where doses overlap, and are only analogues of those on a surface. The reaction was listed by rule, so the same pair may react faster in another way, and its molecules may never have been made. Each is taken as a monomer, though some, such as BH3 and many of Al's, dimerise. Formulas show which atoms are joined, and no multiple bonds.", "method": {"program": "PySCF 2.15.1, in Gaussian basis sets with density fitting. Elements beyond Kr have scalar-relativistic core potentials, and lighter ones no relativity.", "search": "The learned potential OrbMol-v2 searched each molecule's shapes, conformers and spins. It sought the path from random guesses with the bonds half made, and by drawing the free molecules together, and followed each saddle down on both sides. Isomers of one complex are taken to interconvert freely.", "structures": "The lowest few forms of each molecule and the lowest path's saddles were relaxed in ωB97X-D3(BJ), in def2-TZVP with def2-SVP on C and H. So were that path's intermediates, and the reactants' complex and the deepest one where the potential binds them by over 34 kJ/mol, in one whole spin. That functional also gave the harmonic vibrations (by finite differences), the dipoles, the Mayer bond orders and the Hirshfeld charges, whose free atoms are spherical, spin-restricted Hartree–Fock ones.", "energies": "Single points on those structures in def2-TZVPD, with no counterpoise correction. ωB97M-V is the main method, and each molecule has the spin that is lowest in it. Open shells are unrestricted, and so is a singlet saddle, pair's complex or molecule with a partly filled d shell, where ωB97X-D3(BJ) finds that lower. Those states were tested for stability only in that functional, from which the others start. The d⁰ molecules of Cr, Ru and Os were tested too, unless a doubt says otherwise, but are taken as open shells only where all four functionals prefer that by 8 kJ/mol or more, since exact exchange favours it. Other singlet molecules are restricted and untested. r²SCAN has no exact exchange, and usually puts barriers too low. Spin–orbit coupling is left out, but for the levels of free O, OH and halogen atoms, which are from separate first-order PBE0 runs in our DFT code.", "CCSD(T)": "On restricted Hartree–Fock orbitals with a frozen core, in def2-TZVPP, plus MP2's change on going to def2-QZVPP. It isn't extrapolated to a complete basis. Transition metals' outer s and p shells, and the d shells of Ga to Br and In to I, are correlated in these valence bases with no counterpoise correction, which overbinds their saddles and complexes (by up to 26 kJ/mol, or 39%, in a few tests in MP2).", "thermal_terms": "Ideal gases at 1 bar, of rigid rotors with unscaled harmonic vibrations, each in one conformer. The entropy of modes under about 100 cm⁻¹ is damped by Grimme's formula. All the methods share these terms.", "rates": "Transition-state theory from the free reactants over each saddle, with Eckart's tunnelling. That is in series with their meeting, as hard spheres 5 Å across, and with the products' parting, by detailed balance with such a meeting (or for a single product, with its falling apart at kT/h). They're forward rates, in the limit of high pressure, with any complex in a steady state. An error of 10 kJ/mol changes one eightfold at 300 °C. The shared entropies' error can be tenfold too, and isn't in the spread."}, "known_errors": ["Against measurements on small molecules, ωB97M-V missed three of our five marks. Its reaction enthalpies are off by 7 kJ/mol on average (8%) in 27 cases with no transition metal, which passed, and by 20 (24%) in 14 with one, which missed. Its 16 rates of abstraction are off threefold on average, which passed. Its 12 other rates are off twentyfold, and their changes between like cases by 106%, which missed. The worst are its only two of transition metals: Ti(NMe2)4 with NH3 is ten million times too slow, for no known reason, and Fe(CO)4 with H2, which changes spin, 20,000 times too fast. Its 20 activation energies are off by 7 kJ/mol (42%), which missed. In that order CCSD(T), which lacks that Ti case, is off by 6%, 16%, elevenfold, eightfold and 21%. Four more cases have no calculated rate. Nearly all the rates are of silanes and germanes, and none is of Mo, W, Ru, Rh or Ir, nor of an exchange between centres, a silylation, an addition to an oxo or a transfer of O.", "In 47 random cases with a rate, most of them small, a separate search from other random starts gave one over ten times higher in 1 (2%), by 300,000 times, and over ten times lower in 2.", "DFT refines only the potential's lowest saddle for a stage, unless that fails. "], "molecules": {"Si(CH3)4": {"spin": "singlet", "reacting_bonds": ["C–H 1.10 Å, order 0.93"], "charges_e": ["C -0.24"], "dipole_D": 0.0, "symmetry_number": 12}, "CH3": {"spin": "doublet", "dipole_D": 0.0, "symmetry_number": 6}, "Si(CH2)(CH3)3": {"spin": "doublet", "dipole_D": 0.05, "symmetry_number": 1}, "CH4": {"spin": "singlet", "reacting_bonds": ["C–H 1.10 Å, order 1.00"], "dipole_D": 0.0, "symmetry_number": 12}}, "reaction_enthalpy_at_298_K_kJ_mol": {"ωB97M-V": -13.9, "PW6B95-D3(BJ)": -17.3, "PBE0-D3(BJ)": -14.7, "r²SCAN-D4": -14.2, "CCSD(T)": -13.7, "range": "3.6 kJ/mol, 24% of their mean size", "signs": "agree"}, "of_which_zero_point_kJ_mol": 3.5, "reaction_entropy_at_298_K_J_mol_K": 23.7, "ωB97M-V_reaction_free_energy_at_1_bar_kJ_mol": {"100 °C": -22.4, "200 °C": -24.2, "300 °C": -25.8, "400 °C": -27.2}, "paths": [{"whole_spin": "doublet", "tries": 184, "path": "The lowest found. A lower one may exist.", "stages": [{"saddle_between": "the reactants' complex and the products' complex, by descents on the potential, whose saddle is like this one", "imaginary_mode_cm-1": "1805i", "enthalpy_over_the_free_reactants_at_298_K_kJ_mol": {"ωB97M-V": 51.4, "PW6B95-D3(BJ)": 41.0, "PBE0-D3(BJ)": 36.3, "r²SCAN-D4": 37.1, "CCSD(T)": 52.7, "range": "16.4 kJ/mol, 38% of their mean size", "signs": "agree"}, "of_which_zero_point_kJ_mol": -2.7, "entropy_at_298_K_J_mol_K": -107.2, "parting": ["C–H 1.32 Å, order 0.52"], "forming": ["C–H 1.38 Å, order 0.51"], "charge_on_the_first_reactants_atoms_e": 0.01, "spin_on_them": 0.49, "structure_Å": "C 0.00 0.00 0.00; H 0.13 -0.09 -1.31; H -0.11 1.08 0.17; H -0.95 -0.52 0.19; Si 1.53 -0.80 0.70; C 1.66 -2.55 0.03; H 0.77 -3.15 0.31; H 1.72 -2.54 -1.07; H 2.55 -3.06 0.42; C 1.45 -0.87 2.58; H 2.35 -1.34 2.99; H 1.37 0.15 3.01; H 0.57 -1.44 2.92; C 3.03 0.19 0.18; H 3.11 0.24 -0.92; H 2.98 1.22 0.56; H 3.96 -0.27 0.57; C 0.23 -0.19 -2.68; H -0.17 -1.18 -2.92; H -0.37 0.64 -3.08; H 1.31 -0.10 -2.88"}]}], "rates": {"°C": [100, 200, 300, 400], "log10_rate_constant_cm3_per_molecule_and_s": {"ωB97M-V": [-18.2, -17.1, -16.2, -15.6], "PW6B95-D3(BJ)": [-16.8, -16.0, -15.3, -14.8], "PBE0-D3(BJ)": [-16.2, -15.5, -14.9, -14.4], "r²SCAN-D4": [-16.3, -15.5, -14.9, -14.5], "CCSD(T)": [-18.4, -17.2, -16.3, -15.7], "range": [2.2, 1.7, 1.4, 1.3]}, "ωB97M-V_log10_chance_per_collision": [-9.0, -7.9, -7.1, -6.5], "ωB97M-V_limited_at_300_°C_by": "a saddle", "ωB97M-V_tunnelling_factor_at_the_highest_saddle": [13.0, 4.3, 2.6, 2.0]}, "run_times": ["search over shapes, conformers and spins, with the learned potential OrbMol-v2, 4 runs (4 to 17 atoms): 9 to 30 s each on 4 vCPUs (AMD EPYC, Intel Xeon).", "ωB97X-D3(BJ) relaxations and vibrations, and single points in four functionals, in PySCF (17 atoms): 282 s on 8 vCPUs (AMD EPYC).", "ωB97X-D3(BJ) relaxations and vibrations, and single points in four functionals, in PySCF, 3 runs (4 to 16 atoms): 15 to 854 s each on 4 vCPUs (AMD EPYC).", "search for a reaction's path, with the learned potential OrbMol-v2, 2 runs (21 atoms): 326 to 402 s each on 16 vCPUs (AMD EPYC, Intel Xeon).", "ωB97X-D3(BJ) saddle search and vibrations, and single points in four functionals, in PySCF (21 atoms): 1,083 s on 8 vCPUs (Intel Xeon).", "CCSD(T) in a triple-zeta basis, and MP2 in that and a quadruple-zeta one, in PySCF (21 atoms): 16,618 s on 32 vCPUs (AMD EPYC).", "CCSD(T) in a triple-zeta basis, and MP2 in that and a quadruple-zeta one, in PySCF, 2 runs (16 to 17 atoms): 1,135 to 2,782 s each on 16 vCPUs (AMD EPYC).", "CCSD(T) in a triple-zeta basis, and MP2 in that and a quadruple-zeta one, in PySCF, 2 runs (4 to 5 atoms): 7 to 11 s each on 4 vCPUs (AMD EPYC)."]}